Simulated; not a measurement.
{"series": "Adsorption of the hydrides of C, N, O and F on Ge(100)-(2×1), with one Cl on each dimer atom", "what_changes": "the element", "about": "These values are gathered from the members' own records, and the series may have further members that aren't given here. A pair of members is compared in the methods that have both. The methods disagree on it if two put it in opposite orders, each by more than any stated margin, and it's otherwise too close to tell if one is within that margin. Signs are counted likewise. A percentage is null where the mean size is within the margin. Agreement between methods doesn't show that they're right.", "quantities": [{"quantity": "adsorption energy, in eV", "methods_and_checks": ["Plane-wave PAW DFT, with one adsorbate in a periodic slab's cell. A learned potential proposed the poses, r²SCAN+rVV10 relaxed the best, and the other functionals took its lowest structure, which they relaxed again on metals and left as it was elsewhere, so another form may be lower in them. Each value is for the lowest structure found in which the adsorbate stays whole, counted from the clean slab and the free adsorbate, and is negative for binding. A member that reacted in every start, or in effect in its lowest structure, is missing. Reactions weren't searched for and no barrier was calculated, so a member with no remark on a lower product may be only metastable too. Members can also differ in their cell, as each one's coverage shows, and unlike surfaces in their slab's thickness and in how fully they're ended."], "members": [{"member": "CH4", "note": "0.8 per nm²; no bond to the surface; its class is unchecked against measurements", "r²SCAN+rVV10": -0.11, "rev-vdW-DF2": -0.09, "RPBE-D3": -0.11, "HSE06-D3": -0.12, "ωB97M-V": -0.12}, {"member": "NH3", "note": "0.8 per nm²; N partly bonded to the surface's Ge at 2.44 Å, hydrogen-bonded, reaching below the outermost atoms; its class is unchecked against measurements", "r²SCAN+rVV10": -0.46, "rev-vdW-DF2": -0.41, "RPBE-D3": -0.34, "HSE06-D3": -0.42, "ωB97M-V": -0.44}, {"member": "H2O", "note": "0.8 per nm²; hydrogen-bonded, reaching below the outermost atoms; its class is unchecked against measurements", "r²SCAN+rVV10": -0.58, "rev-vdW-DF2": -0.5, "RPBE-D3": -0.42, "HSE06-D3": -0.5, "ωB97M-V": -0.61}, {"member": "HF", "note": "0.8 per nm²; hydrogen-bonded, reaching below the outermost atoms; its class is unchecked against measurements", "r²SCAN+rVV10": -0.45, "rev-vdW-DF2": -0.34, "RPBE-D3": -0.23, "HSE06-D3": -0.32, "ωB97M-V": -0.44}], "agreement": {"margin": 0.05, "all methods": {"on_each_member's_sign": {"agree": 4, "disagree": 0}, "on_each_pair's_order": {"agree": 5, "disagree": 0, "too_close_to_tell": 1}}, "rev-vdW-DF2 against r²SCAN+rVV10": {"on_each_member's_sign": {"agree": 4, "disagree": 0}, "on_each_pair's_order": {"agree": 5, "disagree": 0, "too_close_to_tell": 1}, "mean_difference": 0.065, "mean_absolute_difference_as_percent_of_the_mean_size": 16.2, "mean_absolute_difference_in_changes_between_members_as_percent_of_their_mean_size": 21.1}, "RPBE-D3 against r²SCAN+rVV10": {"on_each_member's_sign": {"agree": 4, "disagree": 0}, "on_each_pair's_order": {"agree": 5, "disagree": 0, "too_close_to_tell": 1}, "mean_difference": 0.125, "mean_absolute_difference_as_percent_of_the_mean_size": 31.2, "mean_absolute_difference_in_changes_between_members_as_percent_of_their_mean_size": 49.3}, "HSE06-D3 against r²SCAN+rVV10": {"on_each_member's_sign": {"agree": 4, "disagree": 0}, "on_each_pair's_order": {"agree": 5, "disagree": 0, "too_close_to_tell": 1}, "mean_difference": 0.06, "mean_absolute_difference_as_percent_of_the_mean_size": 16.2, "mean_absolute_difference_in_changes_between_members_as_percent_of_their_mean_size": 32.4}, "ωB97M-V against r²SCAN+rVV10": {"on_each_member's_sign": {"agree": 4, "disagree": 0}, "on_each_pair's_order": {"agree": 5, "disagree": 0, "too_close_to_tell": 1}, "mean_difference": -0.0025, "mean_absolute_difference_as_percent_of_the_mean_size": 4.4, "mean_absolute_difference_in_changes_between_members_as_percent_of_their_mean_size": 12.0}}}]}